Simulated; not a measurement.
{"formula": "Ba12GaSi3S20", "space_group": "Pm", "property": "band gap", "method": {"name": "HSE06, without phonons or spin–orbit coupling", "program": "dft", "known_error": "We have no test on such magnets, and in our tests on 44 magnetic insulators of 3d metals HSE06 missed the measured gap by 0.7 eV on average."}, "notes": ["Whether the gap is direct is judged in the zone of the magnetic cell, which is twice as large as the crystal's primitive cell and folds its bands.", "The remaining notes are on the crystal's structure and ground state.", "r²SCAN+rVV10 can choose the wrong magnetic order, or give one to a crystal that really has none."], "values": {"band_gap_eV": 0.88, "gap_type": "direct", "least_direct_gap_eV": 0.88, "sizes_of_the_largest_moments_within_atomic_spheres_μB": {"S": 0.55}}, "structure": {"cell": {"a": 8.531, "b": 9.551, "c": 11.904, "beta": 91.03}, "sites": [["Ba", "1a", 0, 0, 0], ["Ba", "1a", 0.2964, 0, 0.4854], ["Ba", "1b", 0.4968, 0.5, 0.4464], ["Ba", "1b", 0.7785, 0.5, 0.9479], ["Ba", "2c", 0.3174, 0.2748, 0.7882], ["Ba", "2c", 0.4743, 0.2298, 0.1535], ["Ba", "2c", 0.8042, 0.2387, 0.6474], ["Ba", "2c", 0.9655, 0.269, 0.2917], ["Ga", "1a", 0.7047, 0, 0.3799], ["Si", "1a", 0.5825, 0, 0.8699], ["Si", "1b", 0.0846, 0.5, 0.5687], ["Si", "1b", 0.1971, 0.5, 0.0675], ["S", "1a", 0.0691, 0, 0.7263], ["S", "1a", 0.2122, 0, 0.2335], ["S", "1a", 0.3682, 0, 0.9569], ["S", "1a", 0.5397, 0, 0.6938], ["S", "1a", 0.7529, 0, 0.1927], ["S", "1a", 0.935, 0, 0.4816], ["S", "1b", 0.0403, 0.5, 0.7447], ["S", "1b", 0.2398, 0.5, 0.2438], ["S", "1b", 0.4076, 0.5, 0.9774], ["S", "1b", 0.5707, 0.5, 0.706], ["S", "1b", 0.712, 0.5, 0.2016], ["S", "1b", 0.8728, 0.5, 0.4755], ["S", "2c", 0.0772, 0.3143, 0.024], ["S", "2c", 0.2043, 0.3145, 0.5286], ["S", "2c", 0.5808, 0.1979, 0.4182], ["S", "2c", 0.7029, 0.1851, 0.9129]], "relaxed_in": "r²SCAN+rVV10", "starting_structure": "a guess, made by putting other elements into another crystal's structure, and relaxing or resizing it with learned potentials"}, "ground_state": {"method": "r²SCAN+rVV10", "program": "dft", "energy_above_hull_meV_per_atom": 15, "band_gap_eV": 0.3, "magnetic_order": "antiferromagnetic"}, "run_times": {"this_property": ["HSE06 single point with band energies (72 atoms, 4 k-points, bands at 3 k-points, spin-polarised): 4.2 min on 32 vCPUs (AMD EPYC)."]}}